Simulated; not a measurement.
{"property": "local vibrational modes of a defect", "host": "In₀.₅Ga₀.₅As, with In and Ga in alternate (001) planes (the real alloy is mostly random)", "formula": "InGaAs2", "defect": "S on a site of As paired with a vacancy of As", "symbol": "S_As–v_As", "charge": "0", "space_group_of_the_host": "P-4m2", "series": ["Local modes of S on a site of As paired with another defect, in In₀.₅Ga₀.₅As, with In and Ga in alternate (001) planes (the real alloy is mostly random)", "Local modes of S_As–v_As in In₀.₅Ga₀.₅As, with In and Ga in alternate (001) planes (the real alloy is mostly random), by charge", "Local modes of S_As–v_As(0) across hosts"], "method": "Every value is calculated by DFT, and not measured, in the plane-wave PAW program VASP 6.6.1, and is in the meta-GGA r²SCAN unless it's under another method's name. The cell has 64 sites, on the lattice of r²SCAN in our DFT code, with a shifted 2×2×2 k-mesh, a cutoff of 500 eV and the PAW files As_GW, Ga_d_GW, In_d and S_GW. Each run began with a rough one in PBEsol. The form and spin that it starts from were the lowest at this charge in HSE06, in a search of many sites, shapes and spins in our DFT code, on an earlier build, in which this charge is stable for some Fermi levels. That leaves out states whose carrier spreads into the host's bands. Such a search misses a lower form in about 4% of cases. r²SCAN relaxed that start, and moved the light atom (S#1) by ±0.02 Å along three axes. The other force constants began as the perfect supercell's in r²SCAN, with guessed springs for new bonds. Those that a local mode needs were then calculated, by further moves along it, until at least 95% of it lay along calculated moves. That analysis is by our own code. To compare methods, r²SCAN, the screened hybrid HSE06 and the GGAs PBEsol and RPBE were each set to relax the defect in a cell of 64 sites with one k-point, and to move it there along the highest of those modes, up to three (only the highest of a degenerate set), allowing for a small change in their shape. All keep that one lattice. Each method's own would change its values. There is no dispersion term, spin–orbit coupling, temperature or zero-point expansion of the lattice.", "lab_check": "For modes of heavier atoms, r²SCAN passed a check against 45 measured lines in semiconductors, with none in an oxide. It found no mode for one. Its harmonic values of the rest were 2.0% off on average and 9% at worst, and its changes between defects in one host were 8% off, with the right sign in 269 of the 270 that were over 3%. HSE06 was about 2% off, and PBEsol and RPBE 3 to 4% too low. Over both H and heavier atoms, 45 isotope shifts were 4.6% off. Most of the measured lines were read in abstracts, reviews and tables, and no mode in a gap of the host's bands was among them.", "known_error": "No larger cell was tried in this host. In silicon, a cell of this size with this k-mesh mostly gave wavenumbers up to 3% lower than one of 216 sites, and another structure for H beside Pt or Ag. Harder PAW files at 950 eV changed 115 defects' modes by 0.5% on average and 7% at most. Moving every atom changed three defects' by at most 0.2%. A mode near a band's edge can count as local in one cell and not in another, and one can be missed if it's weakly localised, above all in a gap, or if it lies mostly on a displaced neighbour. Under 1,000 cm⁻¹ HSE06's values, which come from its forces, are now and then rough. ", "definitions": "A local mode here lies outside the perfect crystal's phonon bands (over 1% above their top, or in a gap and 2.5% clear of them), and has at least 30% of its kinetic energy on the light atoms and their neighbours. The defect's other atoms may have modes of their own, which are given apart, and only where they were calculated and lie over 2% above the bands. The point group is that of the atoms within about 3 Å of the defect, to 0.05 Å. Modes that it makes degenerate are given as one, at their mean, since the cell's shape and its k-points can split them, and can lower the point group too. Wavenumbers are harmonic unless they're called anharmonic, and are for each element's commonest isotope. Whether a mode shows in infrared absorption or Raman scattering isn't calculated. A light atom's force constants and own wavenumbers are with every other atom held, along its three principal axes, and aren't lines of a spectrum. Its quartiles are those of the wavenumbers among which its kinetic energy along that axis is shared once all atoms move. Inside the host's bands these are rough, since they rest mostly on the perfect crystal's force constants, and are no sharp lines. A small v is a vacancy.", "notes": ["The perfect host's force constants were partly calculated with the PAW file In_d_GW in place of In_d.", "In the search this charge was stable over less than 0.15 eV of Fermi levels in HSE06 and not stable in r²SCAN, so it may not occur in equilibrium."], "structure_in_r²SCAN": {"shape": "One In lies between the sites, with 1 Ga at 2.71 Å, 2 As at 2.80 to 2.82 Å and 1 In at 2.96 Å. One S lies on a 4-fold site of As, with 2 Ga at 2.42 Å and 1 In at 2.57 Å. A 4-fold site of In is empty, 1.38 Å from the In and 2.66 Å from the S. A 4-fold site of As is empty, 1.45 Å from the In and 4.39 Å from the S. The two empty sites are 2.62 Å apart. Those two atoms are 3.74 Å apart.", "point_group": "C1", "atoms_Å": {"S#1": "0.000 0.000 0.000", "Ga#2": "-2.023 0.057 1.322", "Ga#3": "2.029 0.049 1.313", "In#4": "-0.051 2.024 -1.591", "In#5": "0.933 -2.594 -2.534"}, "largest_force_left_eV/Å": 0.007}, "electrons_in_r²SCAN": {"net_spin_μB": 0, "least_gap_within_one_spin_at_the_k_point_eV": 0.42, "energies_of_other_net_spins_above_it_unrelaxed_with_64_sites_and_one_k_point_eV": {"2 μB": 1.08}}, "top_of_the_host's_phonon_bands_in_r²SCAN": "267 cm⁻¹, from the force constants of a perfect cell of 216 sites. Those lack the long-range field of the longest longitudinal optical waves, which may lie higher, or in a gap. Without that field a gap among the optical bands can also close, and a mode in it then isn't listed.", "local_modes": [{"r²SCAN_wavenumber_cm⁻¹": 276, "degeneracy": 1, "lies": "3% above the host's phonon bands, but so near them that the longest longitudinal optical waves, which the cell lacks, may reach it", "shares_of_its_kinetic_energy": {"S#1": 0.71, "In#4": 0.04, "Ga#2": 0.04, "Ga#3": 0.04}, "moves_for_a_longest_of_1": {"S#1": "0.10 -0.57 0.82", "Ga#2": "0.01 0.04 -0.16", "Ga#3": "-0.04 0.02 -0.16", "In#4": "-0.01 0.10 -0.08"}, "changes_of_bonds_with_those_moves": {"S#1–Ga#3": -0.63, "S#1–Ga#2": -0.44, "S#1–In#4": 1.09}, "direction_of_S#1's_move": "35° from the c axis", "isotopes_in_r²SCAN": [{"change": "³⁴S in place of ³²S at S#1", "wavenumber_cm⁻¹": 271, "shift_cm⁻¹": -5.0}], "by_method_with_64_sites_and_one_k_point_cm⁻¹": {"r²SCAN": 275, "HSE06": 278, "PBEsol": 267, "RPBE": 273}, "methods'_range_as_%_of_their_mean": 4.3}], "light_atoms_in_r²SCAN": [{"atom": "S#1", "neighbours_Å": {"Ga#3": 2.417, "Ga#2": 2.417, "In#4": 2.575}, "principal_axes": [{"axis": "-0.08 0.61 -0.79", "force_constant_eV/Å²": 7.72, "own_wavenumber_cm⁻¹": 256, "quartiles_cm⁻¹": [270, 280, 280]}, {"axis": "-1.00 -0.07 0.05", "force_constant_eV/Å²": 6.72, "own_wavenumber_cm⁻¹": 239, "quartiles_cm⁻¹": [230, 260, 260]}, {"axis": "0.03 -0.79 -0.61", "force_constant_eV/Å²": 3.76, "own_wavenumber_cm⁻¹": 179, "quartiles_cm⁻¹": [120, 190, 210]}]}], "bonds_by_method_with_64_sites_and_one_k_point_Å": {"mean from S#1 to Ga#3 and Ga#2": {"r²SCAN": 2.426, "HSE06": 2.421, "PBEsol": 2.428, "RPBE": 2.439}}, "host_crystal": {"primitive_cell_Å": ["4.1530 0.0000 0.0000", "0.0000 4.1530 0.0000", "0.0000 0.0000 5.9224"], "supercell_matrices": {"64 sites": [[2, -2, 0], [2, 2, 0], [0, 0, 2]]}}, "run_times": ["r²SCAN relaxation, force constants and local modes, in VASP, in the small cell, on a 2×2×2 k-mesh (63 atoms): 5,655 s on 32 vCPUs (Intel Xeon).", "r²SCAN relaxation and displacements, in VASP, in the small cell (63 atoms): 831 s on 16 vCPUs (AMD EPYC).", "HSE06 relaxation and displacements, in VASP, in the small cell (63 atoms): 1,316 s on 32 vCPUs (Intel Xeon).", "PBEsol relaxation and displacements, in VASP, in the small cell (63 atoms): 574 s on 16 vCPUs (AMD EPYC).", "RPBE relaxation and displacements, in VASP, in the small cell (63 atoms): 590 s on 16 vCPUs (AMD EPYC).", "r²SCAN single point at another spin, in VASP, in the small cell (63 atoms): 152 s on 32 vCPUs (AMD EPYC)."]}